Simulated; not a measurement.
{"material": "F-43m BeTe(110) on P-4m2 AlInAs₂(112) [zincblende (110)]", "family": "junctions of semiconductors and insulators", "design": {"substrate": "AlInAs2", "film": "BeTe", "fit": 1}, "method": "One abrupt interface between two stoichiometric slabs in vacuum, at 0 K, with the film strained to the substrate. Indices are on the axes of each space group's standard setting. Each crystal was relaxed beforehand in r²SCAN+rVV10 in VASP. The learned potential PET-MAD ranked its faces and endings, and with D3 chose the arrangement, and but for magnetic metals and some other magnets set the film's thinning and inner displacements and each slab's far face, which DFT holds as they are. r²SCAN+rVV10 in our DFT code (PAW, 480 eV, dipole correction) relaxed up to 6 Å on each side of the interface, and the same atoms of each slab alone, for up to three pairs of endings. The values are those of the pair with the highest work of separation less the cost of its two cuts, which is the potential's less what the bare slabs gain in DFT. Band edges are those of the unstrained bulk crystals in HSE06, plus any spin–orbit shift from r²SCAN in VASP, lined up by the atoms' potentials in each slab's middle, and followed to the interface along any field there.", "check_against_measurements": {"summary": "The valence offsets were compared with published measurements on 103 pairs, whatever face was measured, and the conduction offsets on 40, many of them derived from measured gaps. They were 0.91 and 0.93 eV off (root mean square). Half of the valence offsets were within 0.38 eV, but 19 missed by over 1 eV, and the worst by 3.9 eV. Sorted afterwards, those with a face that is said to be made neutral by a partly filled plane, or with a warning of a field, did no better than predicting no change, and those with a gap of over 6 eV were about 1.2 eV off. The work and the dipole are unchecked. About a fifth of the library was added after this comparison: most of its magnets, ordered alloys and semimetals, every crystal of over 24 atoms, and those with Pr, Nd or a noble gas.", "properties": {"valence offset": {"bar": "missed, with a mean error in a change of 0.92 eV, against a bar of 0.35 and 1.76 for predicting no change", "least_change_taken_as_resolved": "0.95 eV"}, "conduction offset": {"bar": "missed, with a mean error in a change of 0.70 eV, against a bar of 0.35 and 1.42 for predicting no change", "least_change_taken_as_resolved": "0.95 eV"}}}, "known_limit": "Our DFT code often warns that a k-mesh, which is shifted off Γ, lacks the crystal's symmetry. For 107 bulk crystals with that warning, the HSE06 gaps were within 0.1 eV of VASP's. Its effect on the slabs is untested.", "warnings": ["AlInAs₂ is a small ordered cell, which stands for a crystal whose mixed atoms are usually disordered. Its gap and band edges may differ from a random one's by a few tenths of an eV.", "Nothing tests how far the two crystals would react in time, or whether this interface could be grown. Other faces, endings or oxygen contents can give very different values."], "substrate": {"formula": "AlInAs2", "space_group": "P-4m2", "lattice_lengths_A": [4.14, 4.14, 5.898], "face": "(112)", "cells_in_the_ending": 1, "outer_planes_before_relaxing": "AlInAs₂, AlInAs₂ at 2.2 Å", "on_the_relaxed_bare_face": "each element's outermost atom lies at a depth of 0.0 Å for As, 0.7 Å for In and 0.8 Å for Al", "hse06_gap_eV": 1.4, "r2scan_rvv10_gap_without_spin_orbit_coupling_eV": 1.22, "spin_orbit_coupling_included": true, "bare_ionisation_energy_eV": 5.35, "bare_electron_affinity_eV": 3.95}, "film": {"formula": "BeTe", "space_group": "F-43m", "lattice_lengths_A": [5.645, 5.645, 5.645], "face": "(110)", "cells_in_the_ending": 1, "outer_planes_before_relaxing": "BeTe, BeTe at 2.0 Å", "on_the_relaxed_bare_face": "each element's outermost atom lies at a depth of 0.0 Å for Te and 0.6 Å for Be", "note": "The lattice lengths are the unstrained crystal's, and the bare levels the strained film's.", "hse06_gap_eV": 2.38, "r2scan_rvv10_gap_without_spin_orbit_coupling_eV": 2.3, "spin_orbit_coupling_included": true, "bare_ionisation_energy_eV": 5.61, "bare_electron_affinity_eV": 3.23}, "fit": "2 cells of BeTe(110) on 1 of AlInAs₂(112), with [001] along [1-10], in 48.7 Å² and 84 atoms; the film is strained by +4.1% and +3.7% in the plane and −1.4% along its normal", "values": {"valence_offset_eV": -0.25, "conduction_offset_eV": 0.74, "work_of_separation_J_per_m2": 1.37, "shortest_distance_across_A": 2.22, "interface_dipole_eV": 0.01, "alignment": "straddling (type I), with the lower conduction edge in AlInAs₂ and the higher valence edge in AlInAs₂"}, "standard_errors": {}, "definitions": {"valence_offset_eV": "The film's valence edge less the substrate's.", "conduction_offset_eV": "The film's conduction edge less the substrate's.", "work_of_separation_J_per_m2": "The energy to part the interface into two relaxed slabs, with the film still strained.", "shortest_distance_across_A": "The shortest distance between an atom of the substrate and one of the film.", "interface_dipole_eV": "How far joining raises the film's levels against the substrate's, from where a common vacuum level puts them."}, "search": ["the learned potential PET-MAD, with D3's dispersion, relaxed 32 placings, and has a work of separation of 1.39 J/m² for this one", "AlInAs₂ ends, before relaxing and in one cell of its face, in AlInAs₂, AlInAs₂ at 2.2 Å", "BeTe ends, before relaxing and in one cell of its face, in BeTe, BeTe at 2.0 Å", "AlInAs₂'s indices are on its ordered cell's axes, and its (112) is the (110) face of its parent zincblende"], "other_endings": [], "bonding": "shortest distance across 2.22 Å (Be–As, the film's atom first); contacts within 1.17 times their covalent radii and 0.7 Å of both atoms' shortest: Be–As 4.1 per nm² at 2.22–2.23 Å, Te–Al 2.1 per nm² at 2.70 Å, Te–In 2.1 per nm² at 2.84 Å", "structure": {"cell_A": [[5.855, 0.0, 0.0], [0.0, 8.311, 0.0], [0.0, 0.0, 56.0]], "symbols": "As In Al As As In Al As As In Al As As In Al As As In Al As As In Al As As In Al As As In Al As As In Al As As In Al As As In Al As Be Te Be Te Be Te Be Te Be Te Be Te Be Te Be Te Be Te Be Te Be Te Be Te Be Te Be Te Be Te Be Te Be Te Be Te Be Te Be Te", "substrate_atoms": 44, "positions_from_the_learned_potential_A": [[4.31, 1.82, 7.6], [5.43, 4.05, 8.36], [5.42, 8.14, 8.4], [4.11, 6.2, 7.77], [1.46, 8.08, 9.92], [2.95, 1.93, 9.87], [2.93, 6.1, 9.93], [1.48, 4.1, 10.11], [4.37, 6.02, 11.96], [5.83, 8.2, 12.1], [5.84, 4.03, 12.09], [4.35, 2.05, 12.13], [1.46, 3.96, 14.06], [2.93, 6.12, 14.15], [2.93, 1.97, 14.15], [1.46, 8.29, 14.23], [4.39, 1.9, 16.13], [5.85, 4.06, 16.22], [0.0, 8.22, 16.22], [4.39, 6.23, 16.31], [1.46, 8.14, 18.21], [2.93, 2.0, 18.3], [2.93, 6.16, 18.3], [1.46, 4.17, 18.39], [4.39, 6.08, 20.29], [0.0, 8.25, 20.38], [5.85, 4.09, 20.38], [4.39, 2.11, 20.47], [1.46, 4.02, 22.37], [2.93, 6.19, 22.46], [2.93, 2.03, 22.46], [1.46, 0.04, 22.54], [4.38, 1.95, 24.45], [5.84, 4.12, 24.52], [5.84, 8.28, 24.51], [4.39, 6.29, 24.63], [1.46, 8.2, 26.48], [2.93, 2.06, 26.63], [2.92, 6.21, 26.63], [1.46, 4.23, 26.67], [4.28, 6.13, 28.7], [5.78, 8.27, 28.58], [5.79, 4.18, 28.6], [4.4, 2.17, 28.8], [5.6, 4.15, 47.81], [4.5, 2.07, 48.4], [3.09, 2.07, 46.4], [1.66, 4.15, 46.36], [0.14, 4.15, 44.39], [4.56, 2.07, 44.4], [3.08, 2.07, 42.44], [1.64, 4.15, 42.44], [0.15, 4.15, 40.47], [4.57, 2.07, 40.47], [3.08, 2.07, 38.5], [1.64, 4.15, 38.5], [0.15, 4.15, 36.54], [4.57, 2.07, 36.53], [3.08, 2.07, 34.58], [1.65, 4.15, 34.58], [0.13, 4.15, 32.65], [4.57, 2.08, 32.62], [3.12, 2.1, 30.61], [1.63, 4.16, 30.7], [5.6, 8.3, 47.81], [4.5, 6.23, 48.4], [3.09, 6.23, 46.4], [1.66, 8.31, 46.36], [0.14, 8.31, 44.39], [4.56, 6.23, 44.4], [3.08, 6.22, 42.44], [1.64, 8.3, 42.44], [0.15, 8.3, 40.47], [4.57, 6.23, 40.47], [3.08, 6.22, 38.5], [1.64, 8.3, 38.5], [0.15, 8.3, 36.54], [4.57, 6.23, 36.53], [3.09, 6.23, 34.57], [1.65, 8.3, 34.59], [0.16, 8.31, 32.64], [4.58, 6.23, 32.6], [3.1, 6.2, 30.6], [1.75, 8.31, 30.76]], "relaxed_positions_A": [[4.31, 1.82, 7.6], [5.43, 4.05, 8.36], [5.42, 8.14, 8.4], [4.11, 6.2, 7.77], [1.46, 8.08, 9.92], [2.95, 1.93, 9.87], [2.93, 6.1, 9.93], [1.48, 4.1, 10.11], [4.37, 6.02, 11.96], [5.83, 8.2, 12.1], [5.84, 4.03, 12.09], [4.35, 2.05, 12.13], [1.46, 3.96, 14.06], [2.93, 6.12, 14.15], [2.93, 1.97, 14.15], [1.46, 8.29, 14.23], [4.39, 1.9, 16.13], [5.85, 4.06, 16.22], [0.0, 8.22, 16.22], [4.39, 6.23, 16.31], [1.46, 8.14, 18.21], [2.93, 2.0, 18.3], [2.93, 6.16, 18.3], [1.46, 4.17, 18.39], [4.39, 6.08, 20.29], [0.0, 8.25, 20.38], [5.85, 4.09, 20.38], [4.39, 2.11, 20.47], [1.46, 4.02, 22.37], [2.93, 6.19, 22.46], [2.93, 2.03, 22.46], [1.46, 0.04, 22.54], [4.38, 1.95, 24.45], [5.84, 4.12, 24.52], [5.84, 8.28, 24.51], [4.39, 6.29, 24.63], [1.46, 8.2, 26.48], [2.93, 2.06, 26.63], [2.92, 6.21, 26.63], [1.46, 4.23, 26.67], [4.28, 6.13, 28.7], [5.78, 8.27, 28.58], [5.79, 4.18, 28.6], [4.4, 2.17, 28.8], [5.6, 4.15, 47.81], [4.5, 2.07, 48.4], [3.09, 2.07, 46.4], [1.66, 4.15, 46.36], [0.14, 4.15, 44.39], [4.56, 2.07, 44.4], [3.08, 2.07, 42.44], [1.64, 4.15, 42.44], [0.15, 4.15, 40.47], [4.57, 2.07, 40.47], [3.08, 2.07, 38.5], [1.64, 4.15, 38.5], [0.15, 4.15, 36.54], [4.57, 2.07, 36.53], [3.08, 2.07, 34.58], [1.65, 4.15, 34.58], [0.13, 4.15, 32.65], [4.57, 2.08, 32.62], [3.12, 2.1, 30.61], [1.63, 4.16, 30.7], [5.6, 8.3, 47.81], [4.5, 6.23, 48.4], [3.09, 6.23, 46.4], [1.66, 8.31, 46.36], [0.14, 8.31, 44.39], [4.56, 6.23, 44.4], [3.08, 6.22, 42.44], [1.64, 8.3, 42.44], [0.15, 8.3, 40.47], [4.57, 6.23, 40.47], [3.08, 6.22, 38.5], [1.64, 8.3, 38.5], [0.15, 8.3, 36.54], [4.57, 6.23, 36.53], [3.09, 6.23, 34.57], [1.65, 8.3, 34.59], [0.16, 8.31, 32.64], [4.58, 6.23, 32.6], [3.1, 6.2, 30.6], [1.75, 8.31, 30.76]], "largest_force_eV_per_A": 0.077}, "notes_on_the_results": {"warnings": ["In the slab of BeTe, the elements' potentials have shifted from the bulk's by amounts that differ by 0.28 eV, and their mean places its edges."]}, "run_times": ["structure search with the learned potential PET-MAD and D3 (84 atoms): 143 s on 16 vCPUs (AMD EPYC).", "r²SCAN+rVV10 potentials and edges of a bulk crystal in our DFT code, 2 runs (2 to 4 atoms): 4 s each on 16 vCPUs (AMD EPYC).", "HSE06 band edges of a bulk crystal in our DFT code, 2 runs (2 to 4 atoms): 6 to 7 s each on 16 vCPUs (AMD EPYC, Intel Xeon).", "r²SCAN+rVV10 relaxation of a slab in our DFT code, 3 runs (40 to 84 atoms): 23 to 60 s each on 16 vCPUs (AMD EPYC).", "r²SCAN+rVV10 single point of a slab in our DFT code, 3 runs (40 to 84 atoms): 31 to 110 s each on 16 vCPUs (AMD EPYC, Intel Xeon)."]}